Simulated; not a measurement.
{"series": "Adsorption of the hydrogen halides on a free monolayer of WS₂", "what_changes": "the halogen", "about": "These values are gathered from the members' own records, and the series may have further members that aren't given here. A pair of members is compared in the methods that have both. The methods disagree on it if two put it in opposite orders, each by more than any stated margin, and it's otherwise too close to tell if one is within that margin. Signs are counted likewise. A percentage is null where the mean size is within the margin. Agreement between methods doesn't show that they're right.", "quantities": [{"quantity": "adsorption energy, in eV", "methods_and_checks": ["Plane-wave PAW DFT, with one adsorbate in a periodic slab's cell. A learned potential proposed the poses, r²SCAN+rVV10 relaxed the best, and the other functionals took its lowest structure, which they relaxed again on metals and left as it was elsewhere, so another form may be lower in them. Each value is for the lowest structure found in which the adsorbate stays whole, counted from the clean slab and the free adsorbate, and is negative for binding. A member that reacted in every start, or in effect in its lowest structure, is missing. Reactions weren't searched for and no barrier was calculated, so a member with no remark on a lower product may be only metastable too. Members can also differ in their cell, as each one's coverage shows, and unlike surfaces in their slab's thickness and in how fully they're ended."], "members": [{"member": "HF", "note": "0.7 per nm²; hydrogen-bonded; its class is unchecked against measurements", "r²SCAN+rVV10": -0.15, "rev-vdW-DF2": -0.14, "RPBE-D3": -0.15, "HSE06-D3": -0.16, "ωB97M-V": -0.13}, {"member": "HCl", "note": "0.7 per nm²; hydrogen-bonded; its class is unchecked against measurements", "r²SCAN+rVV10": -0.16, "rev-vdW-DF2": -0.16, "RPBE-D3": -0.19, "HSE06-D3": -0.24, "ωB97M-V": -0.16}, {"member": "HBr", "note": "0.7 per nm²; hydrogen-bonded; its class is unchecked against measurements", "r²SCAN+rVV10": -0.17, "rev-vdW-DF2": -0.17, "RPBE-D3": -0.22, "HSE06-D3": -0.28, "ωB97M-V": -0.18}], "agreement": {"margin": 0.05, "all methods": {"on_each_member's_sign": {"agree": 3, "disagree": 0}, "on_each_pair's_order": {"agree": 0, "disagree": 0, "too_close_to_tell": 3}}, "rev-vdW-DF2 against r²SCAN+rVV10": {"on_each_member's_sign": {"agree": 3, "disagree": 0}, "on_each_pair's_order": {"agree": 0, "disagree": 0, "too_close_to_tell": 3}, "mean_difference": 0.00333, "mean_absolute_difference_as_percent_of_the_mean_size": 2.1, "mean_absolute_difference_in_changes_between_members_as_percent_of_their_mean_size": null}, "RPBE-D3 against r²SCAN+rVV10": {"on_each_member's_sign": {"agree": 3, "disagree": 0}, "on_each_pair's_order": {"agree": 0, "disagree": 0, "too_close_to_tell": 3}, "mean_difference": -0.0267, "mean_absolute_difference_as_percent_of_the_mean_size": 16.7, "mean_absolute_difference_in_changes_between_members_as_percent_of_their_mean_size": null}, "HSE06-D3 against r²SCAN+rVV10": {"on_each_member's_sign": {"agree": 3, "disagree": 0}, "on_each_pair's_order": {"agree": 0, "disagree": 0, "too_close_to_tell": 3}, "mean_difference": -0.0667, "mean_absolute_difference_as_percent_of_the_mean_size": 41.7, "mean_absolute_difference_in_changes_between_members_as_percent_of_their_mean_size": null}, "ωB97M-V against r²SCAN+rVV10": {"on_each_member's_sign": {"agree": 3, "disagree": 0}, "on_each_pair's_order": {"agree": 0, "disagree": 0, "too_close_to_tell": 3}, "mean_difference": 0.00333, "mean_absolute_difference_as_percent_of_the_mean_size": 6.2, "mean_absolute_difference_in_changes_between_members_as_percent_of_their_mean_size": null}}}]}